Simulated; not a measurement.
{"material": "P6₃/mmc GaSe(0001) on P-4m2 AlInP₂(112) [zincblende (110)]", "family": "junctions of semiconductors and insulators", "design": {"substrate": "AlInP2", "film": "GaSe P6_3/mmc", "fit": 1}, "method": "One abrupt interface between two stoichiometric slabs in vacuum, at 0 K, with the film strained to the substrate. Indices are on the axes of each space group's standard setting. Each crystal was relaxed beforehand in r²SCAN+rVV10 in VASP. The learned potential PET-MAD ranked its faces and endings, and with D3 chose the arrangement, and but for magnetic metals and some other magnets set the film's thinning and inner displacements and each slab's far face, which DFT holds as they are. r²SCAN+rVV10 in our DFT code (PAW, 480 eV, dipole correction) relaxed up to 6 Å on each side of the interface, and the same atoms of each slab alone, for up to three pairs of endings. The values are those of the pair with the highest work of separation less the cost of its two cuts, which is the potential's less what the bare slabs gain in DFT. Band edges are those of the unstrained bulk crystals in HSE06, plus any spin–orbit shift from r²SCAN in VASP, lined up by the atoms' potentials in each slab's middle, and followed to the interface along any field there.", "check_against_measurements": {"summary": "The valence offsets were compared with published measurements on 103 pairs, whatever face was measured, and the conduction offsets on 40, many of them derived from measured gaps. They were 0.91 and 0.93 eV off (root mean square). Half of the valence offsets were within 0.38 eV, but 19 missed by over 1 eV, and the worst by 3.9 eV. Sorted afterwards, those with a face that is said to be made neutral by a partly filled plane, or with a warning of a field, did no better than predicting no change, and those with a gap of over 6 eV were about 1.2 eV off. The work and the dipole are unchecked. About a fifth of the library was added after this comparison: most of its magnets, ordered alloys and semimetals, every crystal of over 24 atoms, and those with Pr, Nd or a noble gas.", "properties": {"valence offset": {"bar": "missed, with a mean error in a change of 0.92 eV, against a bar of 0.35 and 1.76 for predicting no change", "least_change_taken_as_resolved": "0.95 eV"}, "conduction offset": {"bar": "missed, with a mean error in a change of 0.70 eV, against a bar of 0.35 and 1.42 for predicting no change", "least_change_taken_as_resolved": "0.95 eV"}}}, "warnings": ["AlInP₂ is a small ordered cell, which stands for a crystal whose mixed atoms are usually disordered. Its gap and band edges may differ from a random one's by a few tenths of an eV.", "Nothing tests how far the two crystals would react in time, or whether this interface could be grown. Other faces, endings or oxygen contents can give very different values."], "substrate": {"formula": "AlInP2", "space_group": "P-4m2", "lattice_lengths_A": [4.0, 4.0, 5.688], "face": "(112)", "cells_in_the_ending": 1, "outer_planes_before_relaxing": "AlInP₂, AlInP₂ at 2.1 Å", "on_the_relaxed_bare_face": "each element's outermost atom lies at a depth of 0.0 Å for P, 0.7 Å for In and 0.8 Å for Al", "hse06_gap_eV": 2.19, "r2scan_rvv10_gap_without_spin_orbit_coupling_eV": 1.84, "spin_orbit_coupling_included": true, "bare_ionisation_energy_eV": 5.84, "bare_electron_affinity_eV": 3.65}, "film": {"formula": "GaSe", "space_group": "P6_3/mmc", "lattice_lengths_A": [3.757, 3.757, 16.024], "face": "(0001)", "cells_in_the_ending": 1, "outer_planes_before_relaxing": "Se, Ga at 1.2 Å", "on_the_relaxed_bare_face": "each element's outermost atom lies at a depth of 0.0 Å for Se and 1.2 Å for Ga", "note": "The lattice lengths are the unstrained crystal's, and the bare levels the strained film's.", "hse06_gap_eV": 1.79, "r2scan_rvv10_gap_without_spin_orbit_coupling_eV": 1.41, "spin_orbit_coupling_included": true, "bare_ionisation_energy_eV": 5.45, "bare_electron_affinity_eV": 3.66}, "fit": "11 cells of GaSe(0001) on 3 of AlInP₂(112), with [5-4-10] along [20-1], in 136.1 Å² and 240 atoms; the film is strained by +3.7% and −2.5% in the plane and −0.2% along its normal", "values": {"valence_offset_eV": 0.3, "conduction_offset_eV": -0.09, "work_of_separation_J_per_m2": 0.22, "shortest_distance_across_A": 3.53, "interface_dipole_eV": -0.09, "alignment": "between types I and II, as the two conduction edges are nearly level"}, "standard_errors": {}, "definitions": {"valence_offset_eV": "The film's valence edge less the substrate's.", "conduction_offset_eV": "The film's conduction edge less the substrate's.", "work_of_separation_J_per_m2": "The energy to part the interface into two relaxed slabs, with the film still strained.", "shortest_distance_across_A": "The shortest distance between an atom of the substrate and one of the film.", "interface_dipole_eV": "How far joining raises the film's levels against the substrate's, from where a common vacuum level puts them."}, "search": ["the learned potential PET-MAD, with D3's dispersion, relaxed 32 placings, and has a work of separation of 0.21 J/m² for this one", "AlInP₂ ends, before relaxing and in one cell of its face, in AlInP₂, AlInP₂ at 2.1 Å", "GaSe ends, before relaxing and in one cell of its face, in Se, Ga at 1.2 Å", "AlInP₂'s indices are on its ordered cell's axes, and its (112) is the (110) face of its parent zincblende"], "other_endings": [], "bonding": "shortest distance across 3.53 Å (Se–P, the film's atom first); contacts within 1.17 times their covalent radii and 0.7 Å of both atoms' shortest: none", "structure": {"cell_A": [[5.656, 8.022, 0.0], [-11.313, 8.022, 0.0], [0.0, 0.0, 53.76]], "symbols": "P In Al P P In Al P P In Al P P In Al P P In Al P P In Al P P In Al P P In Al P P In Al P P In Al P P In Al P P In Al P P In Al P P In Al P P In Al P P In Al P P In Al P P In Al P P In Al P P In Al P P In Al P P In Al P P In Al P P In Al P P In Al P P In Al P P In Al P Se Ga Ga Se Se Ga Ga Se Se Ga Ga Se Se Ga Ga Se Se Ga Ga Se Se Ga Ga Se Se Ga Ga Se Se Ga Ga Se Se Ga Ga Se Se Ga Ga Se Se Ga Ga Se Se Ga Ga Se Se Ga Ga Se Se Ga Ga Se Se Ga Ga Se Se Ga Ga Se Se Ga Ga Se Se Ga Ga Se Se Ga Ga Se Se Ga Ga Se Se Ga Ga Se Se Ga Ga Se Se Ga Ga Se Se Ga Ga Se Se Ga Ga Se Se Ga Ga Se Se Ga Ga Se Se Ga Ga Se Se Ga Ga Se Se Ga Ga Se Se Ga Ga Se Se Ga Ga Se Se Ga Ga Se", "substrate_atoms": 108, "positions_from_the_learned_potential_A": [[-7.13, 5.84, 6.69], [5.26, 7.99, 7.37], [-0.42, 11.93, 7.41], [-1.68, 10.06, 6.85], [-4.26, 11.87, 8.89], [-2.83, 13.96, 8.86], [-2.84, 9.97, 8.91], [-4.23, 8.04, 9.08], [-1.43, 9.88, 10.86], [-5.68, 11.98, 11.01], [-5.67, 15.98, 11.0], [-7.11, 6.05, 11.03], [-9.9, 7.88, 12.89], [-2.83, 9.97, 12.98], [-2.83, 13.98, 12.98], [-4.24, 12.07, 13.07], [-7.07, 5.88, 14.89], [-5.66, 16.0, 14.98], [-5.66, 11.99, 14.98], [-1.41, 10.07, 15.07], [-4.24, 11.91, 16.9], [-2.83, 14.0, 16.99], [-2.83, 9.99, 16.99], [-4.24, 8.08, 17.08], [-1.45, 9.9, 18.93], [-5.68, 11.99, 18.96], [-5.67, 16.02, 18.97], [-7.08, 6.07, 19.1], [-9.88, 7.9, 20.88], [-2.82, 10.0, 21.1], [-2.83, 14.0, 21.05], [-4.25, 12.1, 21.07], [-7.34, 5.88, 23.11], [-6.05, 7.97, 22.64], [-6.07, 12.04, 22.54], [-1.46, 10.1, 23.26], [-7.13, 13.87, 6.69], [-0.39, 7.99, 7.37], [-6.08, 11.93, 7.41], [-7.33, 10.06, 6.85], [1.39, 3.85, 8.89], [2.83, 5.94, 8.86], [-8.5, 9.97, 8.91], [-9.89, 8.04, 9.08], [-7.09, 9.88, 10.86], [-0.03, 3.96, 11.01], [-0.02, 7.96, 11.0], [4.2, 6.05, 11.03], [1.41, 7.88, 12.89], [-8.48, 9.97, 12.98], [2.83, 5.96, 12.98], [1.41, 4.05, 13.07], [-7.07, 13.9, 14.89], [-0.0, 7.98, 14.98], [0.0, 3.97, 14.98], [-7.07, 10.07, 15.07], [1.41, 3.89, 16.9], [2.83, 5.98, 16.99], [-8.48, 9.99, 16.99], [-9.9, 8.08, 17.08], [-7.1, 9.89, 18.92], [-0.03, 3.97, 18.96], [-0.01, 8.0, 18.98], [4.23, 6.08, 19.09], [1.42, 7.9, 20.89], [-8.48, 10.01, 21.07], [2.82, 5.99, 21.04], [1.41, 4.08, 21.05], [3.98, 5.88, 23.1], [5.29, 7.95, 22.61], [-0.39, 4.0, 22.53], [-7.16, 10.12, 23.25], [-1.48, 5.84, 6.69], [-6.05, 7.99, 7.37], [-0.42, 3.91, 7.41], [-1.68, 2.04, 6.85], [-4.26, 3.85, 8.89], [-2.83, 5.94, 8.86], [2.82, 9.97, 8.91], [1.42, 8.04, 9.08], [-1.43, 1.86, 10.86], [-0.03, 11.98, 11.01], [-5.67, 7.96, 11.0], [-1.46, 6.05, 11.03], [-4.24, 7.88, 12.89], [2.83, 9.97, 12.98], [-2.83, 5.96, 12.98], [-4.24, 4.05, 13.07], [-1.41, 5.88, 14.89], [-5.66, 7.98, 14.98], [0.0, 11.99, 14.98], [-1.41, 2.05, 15.07], [-4.24, 3.89, 16.9], [-2.83, 5.98, 16.99], [2.83, 9.99, 16.99], [1.41, 8.08, 17.08], [-1.45, 1.88, 18.93], [-0.02, 11.99, 18.97], [-5.66, 7.99, 18.98], [-1.43, 6.08, 19.1], [-4.24, 7.9, 20.91], [2.84, 10.0, 21.1], [-2.83, 5.98, 21.06], [-4.25, 4.07, 21.08], [-1.65, 5.85, 23.11], [-0.37, 7.94, 22.64], [-0.4, 12.04, 22.56], [-1.45, 2.07, 23.25], [0.34, 9.37, 47.07], [-1.86, 9.15, 45.92], [-1.85, 9.15, 43.48], [0.35, 9.37, 42.33], [-1.84, 9.16, 39.07], [0.36, 9.38, 37.92], [0.36, 9.38, 35.49], [-1.84, 9.16, 34.34], [0.35, 9.37, 31.08], [-1.86, 9.15, 29.92], [-1.87, 9.17, 27.48], [0.36, 9.36, 26.36], [-5.83, 5.0, 47.07], [-2.37, 12.8, 45.92], [-2.37, 12.8, 43.48], [-5.82, 5.0, 42.33], [-2.35, 12.81, 39.07], [-5.81, 5.01, 37.92], [-5.81, 5.01, 35.49], [-2.35, 12.81, 34.34], [-5.82, 4.99, 31.08], [-2.37, 12.8, 29.92], [-2.39, 12.81, 27.47], [-5.81, 4.98, 26.36], [-2.74, 7.18, 47.07], [-4.94, 6.96, 45.92], [-4.94, 6.96, 43.48], [-2.74, 7.18, 42.33], [-4.92, 6.98, 39.07], [-2.72, 7.2, 37.92], [-2.72, 7.2, 35.49], [-4.92, 6.98, 34.34], [-2.74, 7.18, 31.08], [-4.93, 6.96, 29.94], [-4.92, 6.95, 27.51], [-2.75, 7.21, 26.34], [-3.77, 14.48, 47.07], [-5.97, 14.26, 45.92], [-5.97, 14.26, 43.48], [-3.77, 14.48, 42.33], [-5.95, 14.27, 39.07], [-3.75, 14.49, 37.92], [-3.75, 14.49, 35.49], [-5.95, 14.27, 34.34], [-3.77, 14.47, 31.08], [-5.97, 14.25, 29.93], [-5.97, 14.26, 27.5], [-3.79, 14.48, 26.31], [-6.34, 8.64, 47.07], [-8.54, 8.42, 45.92], [-8.54, 8.42, 43.48], [-6.34, 8.64, 42.33], [-8.52, 8.44, 39.07], [-6.32, 8.65, 37.92], [-6.32, 8.65, 35.49], [-8.52, 8.44, 34.34], [-6.34, 8.64, 31.08], [-8.54, 8.42, 29.92], [-8.56, 8.42, 27.47], [-6.32, 8.61, 26.37], [-3.26, 10.83, 47.07], [-5.46, 10.61, 45.92], [-5.45, 10.61, 43.48], [-3.25, 10.83, 42.33], [-5.44, 10.62, 39.07], [-3.24, 10.84, 37.92], [-3.24, 10.84, 35.49], [-5.44, 10.62, 34.34], [-3.25, 10.83, 31.08], [-5.45, 10.6, 29.94], [-5.45, 10.61, 27.51], [-3.28, 10.84, 26.33], [3.94, 7.91, 47.07], [1.74, 7.69, 45.92], [1.75, 7.69, 43.48], [3.95, 7.91, 42.33], [1.76, 7.71, 39.07], [3.96, 7.92, 37.92], [3.96, 7.92, 35.49], [1.76, 7.71, 34.34], [3.95, 7.91, 31.08], [1.75, 7.69, 29.93], [1.75, 7.68, 27.49], [3.95, 7.91, 26.36], [1.37, 2.08, 47.07], [-0.83, 1.86, 45.92], [-0.82, 1.86, 43.48], [1.38, 2.08, 42.33], [-0.81, 1.87, 39.07], [1.39, 2.09, 37.92], [1.39, 2.09, 35.49], [-0.81, 1.87, 34.34], [1.37, 2.08, 31.08], [-0.82, 1.86, 29.92], [-0.83, 1.87, 27.49], [1.36, 2.08, 26.31], [-6.86, 12.29, 47.07], [2.25, 4.05, 45.92], [2.26, 4.05, 43.48], [-6.85, 12.29, 42.33], [2.28, 4.06, 39.07], [-6.84, 12.3, 37.92], [-6.84, 12.3, 35.49], [2.28, 4.06, 34.34], [-6.85, 12.29, 31.08], [2.26, 4.04, 29.92], [2.25, 4.04, 27.47], [-6.85, 12.28, 26.37], [-2.23, 3.54, 47.07], [-4.43, 3.32, 45.92], [-4.42, 3.32, 43.48], [-2.22, 3.54, 42.33], [-4.41, 3.33, 39.07], [-2.21, 3.55, 37.92], [-2.21, 3.55, 35.49], [-4.41, 3.33, 34.34], [-2.23, 3.53, 31.08], [-4.42, 3.31, 29.94], [-4.42, 3.31, 27.51], [-2.23, 3.56, 26.36], [0.86, 5.72, 47.07], [-1.34, 5.5, 45.92], [-1.34, 5.51, 43.48], [0.86, 5.72, 42.33], [-1.32, 5.52, 39.07], [0.88, 5.74, 37.92], [0.88, 5.74, 35.49], [-1.32, 5.52, 34.34], [0.86, 5.72, 31.08], [-1.34, 5.51, 29.92], [-1.34, 5.53, 27.48], [0.86, 5.73, 26.32]], "relaxed_positions_A": [[-7.13, 5.84, 6.69], [5.26, 7.99, 7.37], [-0.42, 11.93, 7.41], [-1.68, 10.06, 6.85], [-4.26, 11.87, 8.89], [-2.83, 13.96, 8.86], [-2.84, 9.97, 8.91], [-4.23, 8.04, 9.08], [-1.43, 9.88, 10.86], [-5.68, 11.98, 11.01], [-5.67, 15.98, 11.0], [-7.11, 6.05, 11.03], [-9.9, 7.88, 12.89], [-2.83, 9.97, 12.98], [-2.83, 13.98, 12.98], [-4.24, 12.07, 13.07], [-7.07, 5.88, 14.89], [-5.66, 16.0, 14.98], [-5.66, 11.99, 14.98], [-1.41, 10.07, 15.07], [-4.24, 11.91, 16.9], [-2.83, 14.0, 16.99], [-2.83, 9.99, 16.99], [-4.24, 8.08, 17.08], [-1.46, 9.9, 18.94], [-5.67, 11.99, 18.97], [-5.67, 16.02, 18.97], [-7.08, 6.07, 19.09], [-9.89, 7.91, 20.89], [-2.82, 10.0, 21.12], [-2.83, 14.01, 21.05], [-4.25, 12.1, 21.08], [-7.35, 5.88, 23.11], [-6.05, 7.97, 22.67], [-6.08, 12.05, 22.54], [-1.45, 10.11, 23.27], [-7.13, 13.87, 6.69], [-0.39, 7.99, 7.37], [-6.08, 11.93, 7.41], [-7.33, 10.06, 6.85], [1.39, 3.85, 8.89], [2.83, 5.94, 8.86], [-8.5, 9.97, 8.91], [-9.89, 8.04, 9.08], [-7.09, 9.88, 10.86], [-0.03, 3.96, 11.01], [-0.02, 7.96, 11.0], [4.2, 6.05, 11.03], [1.41, 7.88, 12.89], [-8.48, 9.97, 12.98], [2.83, 5.96, 12.98], [1.41, 4.05, 13.07], [-7.07, 13.9, 14.89], [0.0, 7.98, 14.98], [0.0, 3.97, 14.98], [-7.07, 10.07, 15.07], [1.41, 3.89, 16.9], [2.83, 5.98, 16.99], [-8.48, 9.99, 16.99], [-9.9, 8.08, 17.08], [-7.1, 9.9, 18.93], [-0.03, 3.97, 18.97], [-0.01, 8.0, 18.98], [4.23, 6.08, 19.09], [1.42, 7.91, 20.89], [-8.47, 10.01, 21.09], [2.83, 6.0, 21.04], [1.42, 4.08, 21.06], [3.97, 5.89, 23.11], [5.29, 7.95, 22.64], [-0.39, 4.01, 22.53], [-7.15, 10.13, 23.27], [-1.48, 5.84, 6.69], [-6.05, 7.99, 7.37], [-0.42, 3.91, 7.41], [-1.68, 2.04, 6.85], [-4.26, 3.85, 8.89], [-2.83, 5.94, 8.86], [2.82, 9.97, 8.91], [1.42, 8.04, 9.08], [-1.43, 1.86, 10.86], [-0.03, 11.98, 11.01], [-5.67, 7.96, 11.0], [-1.46, 6.05, 11.03], [-4.24, 7.88, 12.89], [2.83, 9.97, 12.98], [-2.83, 5.96, 12.98], [-4.24, 4.05, 13.07], [-1.41, 5.88, 14.89], [-5.66, 7.98, 14.98], [0.0, 11.99, 14.98], [-1.41, 2.05, 15.07], [-4.24, 3.89, 16.9], [-2.83, 5.98, 16.99], [2.83, 9.99, 16.99], [1.41, 8.08, 17.08], [-1.46, 1.88, 18.93], [-0.02, 11.99, 18.98], [-5.66, 8.0, 18.98], [-1.43, 6.08, 19.1], [-4.24, 7.91, 20.92], [2.84, 10.0, 21.11], [-2.83, 5.99, 21.06], [-4.24, 4.08, 21.09], [-1.66, 5.86, 23.11], [-0.36, 7.95, 22.66], [-0.4, 12.05, 22.56], [-1.44, 2.08, 23.26], [0.34, 9.37, 47.07], [-1.86, 9.15, 45.92], [-1.85, 9.15, 43.48], [0.35, 9.37, 42.34], [-1.84, 9.16, 39.07], [0.36, 9.38, 37.92], [0.36, 9.38, 35.49], [-1.84, 9.16, 34.34], [0.35, 9.37, 31.08], [-1.85, 9.15, 29.93], [-1.86, 9.16, 27.49], [0.36, 9.36, 26.36], [-5.83, 4.99, 47.07], [-2.37, 12.79, 45.92], [-2.37, 12.8, 43.48], [-5.82, 4.99, 42.34], [-2.35, 12.81, 39.07], [-5.81, 5.01, 37.92], [-5.81, 5.01, 35.49], [-2.35, 12.81, 34.34], [-5.82, 4.99, 31.08], [-2.37, 12.8, 29.92], [-2.38, 12.8, 27.48], [-5.81, 4.97, 26.36], [-2.74, 7.18, 47.07], [-4.94, 6.96, 45.92], [-4.94, 6.96, 43.48], [-2.74, 7.18, 42.34], [-4.92, 6.97, 39.07], [-2.72, 7.19, 37.92], [-2.72, 7.19, 35.49], [-4.92, 6.97, 34.34], [-2.74, 7.18, 31.08], [-4.93, 6.96, 29.95], [-4.92, 6.94, 27.52], [-2.75, 7.2, 26.35], [-3.77, 14.47, 47.07], [-5.97, 14.25, 45.92], [-5.97, 14.25, 43.48], [-3.77, 14.47, 42.34], [-5.95, 14.27, 39.07], [-3.75, 14.49, 37.92], [-3.75, 14.49, 35.49], [-5.95, 14.27, 34.34], [-3.77, 14.47, 31.08], [-5.97, 14.25, 29.94], [-5.97, 14.25, 27.51], [-3.79, 14.48, 26.33], [-6.34, 8.64, 47.07], [-8.54, 8.42, 45.92], [-8.54, 8.42, 43.48], [-6.34, 8.64, 42.34], [-8.52, 8.43, 39.07], [-6.32, 8.65, 37.92], [-6.32, 8.65, 35.49], [-8.52, 8.43, 34.34], [-6.34, 8.64, 31.08], [-8.54, 8.42, 29.93], [-8.56, 8.42, 27.48], [-6.32, 8.61, 26.38], [-3.26, 10.83, 47.07], [-5.46, 10.61, 45.92], [-5.45, 10.61, 43.48], [-3.25, 10.83, 42.34], [-5.44, 10.62, 39.07], [-3.24, 10.84, 37.92], [-3.24, 10.84, 35.49], [-5.44, 10.62, 34.34], [-3.25, 10.82, 31.08], [-5.45, 10.6, 29.94], [-5.45, 10.6, 27.52], [-3.28, 10.83, 26.34], [3.94, 7.91, 47.07], [1.74, 7.69, 45.92], [1.75, 7.69, 43.48], [3.95, 7.91, 42.34], [1.76, 7.7, 39.07], [3.96, 7.92, 37.92], [3.96, 7.92, 35.49], [1.76, 7.7, 34.34], [3.95, 7.91, 31.08], [1.75, 7.69, 29.94], [1.75, 7.68, 27.51], [3.95, 7.91, 26.37], [1.37, 2.08, 47.07], [-0.83, 1.86, 45.92], [-0.82, 1.86, 43.48], [1.38, 2.08, 42.34], [-0.81, 1.87, 39.07], [1.39, 2.09, 37.92], [1.39, 2.09, 35.49], [-0.81, 1.87, 34.34], [1.37, 2.07, 31.08], [-0.82, 1.86, 29.93], [-0.83, 1.87, 27.5], [1.36, 2.08, 26.32], [-6.86, 12.29, 47.07], [2.26, 4.04, 45.92], [2.26, 4.05, 43.48], [-6.85, 12.29, 42.34], [2.28, 4.06, 39.07], [-6.84, 12.3, 37.92], [-6.84, 12.3, 35.49], [2.28, 4.06, 34.34], [-6.85, 12.28, 31.08], [2.26, 4.04, 29.93], [2.25, 4.04, 27.48], [-6.84, 12.27, 26.38], [-2.23, 3.53, 47.07], [-4.43, 3.31, 45.92], [-4.42, 3.32, 43.48], [-2.22, 3.53, 42.34], [-4.41, 3.33, 39.07], [-2.21, 3.55, 37.92], [-2.21, 3.55, 35.49], [-4.41, 3.33, 34.34], [-2.22, 3.53, 31.08], [-4.42, 3.31, 29.94], [-4.41, 3.31, 27.52], [-2.23, 3.55, 26.37], [0.86, 5.72, 47.07], [-1.34, 5.5, 45.92], [-1.34, 5.5, 43.48], [0.86, 5.72, 42.34], [-1.32, 5.52, 39.07], [0.88, 5.73, 37.92], [0.88, 5.73, 35.49], [-1.32, 5.52, 34.34], [0.86, 5.72, 31.08], [-1.34, 5.51, 29.93], [-1.34, 5.52, 27.5], [0.86, 5.72, 26.33]], "largest_force_eV_per_A": 0.016}, "run_times": ["structure search with the learned potential PET-MAD and D3 (240 atoms): 466 s on 16 vCPUs (AMD EPYC).", "r²SCAN+rVV10 potentials and edges of a bulk crystal in our DFT code, 2 runs (4 to 8 atoms): 5 to 7 s each on 16 vCPUs (AMD EPYC, Intel Xeon).", "HSE06 band edges of a bulk crystal in our DFT code, 2 runs (4 to 8 atoms): 7 s each on 16 vCPUs (AMD EPYC).", "r²SCAN+rVV10 relaxation of a slab in our DFT code, 3 runs (108 to 240 atoms): 114 to 566 s each on 16 vCPUs (AMD EPYC, Intel Xeon).", "r²SCAN+rVV10 single point of a slab in our DFT code, 3 runs (108 to 240 atoms): 74 to 324 s each on 16 vCPUs (AMD EPYC, Intel Xeon)."]}